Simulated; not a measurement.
{"formula": "MgThSe3", "space_group": "Cmcm", "property": "Bader charges", "method": {"name": "r²SCAN, with Bader's analysis of the density", "program": "our DFT code", "known_error": "In our tests on over 100 crystals, our DFT code's and VASP's mean charges of an element differed by 0.01 e in the median, and by about 0.3 e at most, in perchlorates, where our DFT code's match a calculation with all the electrons."}, "notes": ["A Bader charge is not an oxidation state: in a salt it's usually smaller, and in an alloy it also counts how the atoms share the space.", "Our own script averages the atoms' charges, and gives any maximum of the density on a bond between two like atoms of a non-metal or metalloid to those atoms.", "The values leave out spin–orbit coupling.", "The remaining notes are on the crystal's structure and ground state.", "The gap in r²SCAN is typically 20 to 30% too narrow, by our tests."], "values": {"mean_charges_e": {"Mg": 1.68, "Th": 2.25, "Se": -1.31}, "mean_basin_volumes_Å3": {"Mg": 6.1, "Th": 21.4, "Se": 31.7}}, "structure": {"cell": {"a": 4.053, "b": 12.912, "c": 9.37}, "sites": [["Mg", "4a", 0, 0, 0], ["Th", "4c", 0, 0.2515, 0.25], ["Se", "4c", 0, 0.916, 0.25], ["Se", "8f", 0, 0.3554, 0.5598]], "relaxed_in": "r²SCAN", "starting_structure": "a guess, made by putting other elements into another crystal's structure, and relaxing or resizing it with learned potentials"}, "ground_state": {"method": "r²SCAN", "program": "our DFT code", "energy_above_hull_meV_per_atom": 10, "magnetic_order": "none"}, "run_times": {"this_property": ["Our DFT code, r²SCAN single point with Bader charges (10 atoms, 162 k-points): 31 s on 4 vCPUs (Intel Xeon)."]}}